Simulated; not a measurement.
{"material": "Pnma PdSi(101) on I4/m Ga₂Te₅(100)", "family": "metals on semiconductors and insulators", "design": {"substrate": "Ga2Te5", "film": "PdSi", "fit": 1}, "method": "One abrupt interface between two stoichiometric slabs in vacuum, at 0 K, with the film strained to the substrate. Indices are on the axes of each space group's standard setting. Each crystal was relaxed beforehand in r²SCAN+rVV10 in VASP. The learned potential PET-MAD ranked its faces and endings, and with D3 chose the arrangement, and but for magnetic metals and some other magnets set the film's thinning and inner displacements and each slab's far face, which DFT holds as they are. r²SCAN+rVV10 in our DFT code (PAW, 480 eV, dipole correction) relaxed up to 6 Å on each side of the interface, and the same atoms of each slab alone, for up to three pairs of endings. The values are those of the pair with the highest work of separation less the cost of its two cuts, which is the potential's less what the bare slabs gain in DFT. Band edges are those of the unstrained bulk crystals in HSE06, plus any spin–orbit shift from r²SCAN in VASP, lined up by the atoms' potentials in each slab's middle, and followed to the interface along any field there.", "check_against_measurements": {"summary": "The barriers were compared with published measurements on 249 pairs, whatever face was measured and with a pair's two barriers related by its measured gap, and were 0.45 eV off for electrons and 0.53 for holes (root mean square), with the largest misses on wide gaps. Their differences between two substrates under one metal beat predicting none, though for electrons only narrowly without the gaps of over 5 eV, but those between two metals on one substrate didn't: they were 0.44 eV off against 0.38, though 70% of those measured at 0.2 eV or more had the right sign. The works were compared with those of 62 pairs, mostly from liquid drops on ceramics or glass and then raised by 28% (the median by which the solid metals' calculated surface energies exceed their liquids' measured surface tensions), and were 0.76 J/m² too high on average, most of all on nitrides, SiC and diamond, and their differences were worse than predicting none (1.04 against 0.54 J/m²). The dipole is unchecked. Where two metals' barriers were calculated to differ by 0.65 eV or more, the measured difference was typically a third of that, so a ranking of metals is the calculation's, and may not hold in real contacts. The 25 electron barriers that were calculated at 0.6 eV or less, with 1.5 eV or more for holes, were 0.5 eV too low on average. About a fifth of the library was added after this comparison: most of its magnets, ordered alloys and semimetals, every crystal of over 24 atoms, and those with Pr, Nd or a noble gas. Eleven electron barriers with those metals, seven of them Cr's, were then 0.77 eV off, or 0.43 without Cr on BN, which was 2.2 eV too low. Three more were stopped unfinished.", "properties": {"electron barrier": {"bar": "missed, with an error in a change of substrate of 0.63 eV, against a bar of 0.40 and 1.31 for predicting no change", "least_change_taken_as_resolved": "0.65 eV"}, "hole barrier": {"bar": "missed, with an error in a change of substrate of 0.80 eV, against a bar of 0.40 and 1.71 for predicting no change", "least_change_taken_as_resolved": "0.8 eV"}}, "failed": {"a barrier's change between two metals on one substrate": "an error of 0.44 eV, against a bar of 0.40 and 0.38 for predicting no change", "work of separation": "an error in a change of 1.04 J/m², against a bar of 0.45 and 0.54 for predicting no change"}}, "known_limit": "Against measurements of liquid metals on crystals with a gap, this method's works of separation did worse than predicting no change. They are those of ideal, clean faces, and can be many times the measured ones, above all on diamond, SiC and nitrides.", "warnings": ["Nothing tests how far the two crystals would react in time, or whether this interface could be grown. Other faces, endings or oxygen contents can give very different values."], "caution": "Some of these results are doubtful; see the notes after them.", "substrate": {"formula": "Ga2Te5", "space_group": "I4/m", "lattice_lengths_A": [8.016, 8.016, 6.861], "face": "(100)", "cells_in_the_ending": 1, "outer_planes_before_relaxing": "Te₂, Ga₂Te at 1.5 Å, Te₂ at 2.9 Å", "on_the_relaxed_bare_face": "each element's outermost atom lies at a depth of 0.0 Å for Te and 1.4 Å for Ga", "hse06_gap_eV": 1.5, "r2scan_rvv10_gap_without_spin_orbit_coupling_eV": 1.18, "spin_orbit_coupling_included": true, "bare_ionisation_energy_eV": 5.89, "bare_electron_affinity_eV": 4.39}, "film": {"formula": "PdSi", "space_group": "Pnma", "lattice_lengths_A": [5.599, 3.411, 6.148], "face": "(101)", "cells_in_the_ending": 1, "outer_planes_before_relaxing": "Pd₂Si, Si at 0.9 Å, Si at 1.7 Å, Pd₂Si at 2.5 Å", "on_the_relaxed_bare_face": "each element's outermost atom lies at a depth of 0.0 Å for Pd and 0.0 Å for Si", "note": "The lattice lengths are the unstrained crystal's, and the bare levels the strained film's.", "bare_work_function_eV": 4.84}, "fit": "2 cells of PdSi(101) on 1 of Ga₂Te₅(100), with [010] along [001], in 55.0 Å² and 90 atoms; the film is strained by +0.6% and −3.6% in the plane and +0.8% along its normal", "values": {"electron_barrier_eV": 1.29, "hole_barrier_eV": 0.2, "work_of_separation_J_per_m2": 0.96, "shortest_distance_across_A": 2.64, "interface_dipole_eV": -0.84}, "standard_errors": {}, "definitions": {"electron_barrier_eV": "The substrate's conduction edge less the Fermi level.", "hole_barrier_eV": "The Fermi level less the substrate's valence edge.", "work_of_separation_J_per_m2": "The energy to part the interface into two relaxed slabs, with the film still strained.", "shortest_distance_across_A": "The shortest distance between an atom of the substrate and one of the film.", "interface_dipole_eV": "How far joining raises the film's levels against the substrate's, from where a common vacuum level puts them."}, "search": ["the learned potential PET-MAD, with D3's dispersion, relaxed 32 placings, and has a work of separation of 1.08 J/m² for this one", "Ga₂Te₅ ends, before relaxing and in one cell of its face, in Te₂, Ga₂Te at 1.5 Å, Te₂ at 2.9 Å", "PdSi ends, before relaxing and in one cell of its face, in Pd₂Si, Si at 0.9 Å, Si at 1.7 Å, Pd₂Si at 2.5 Å"], "other_endings": [], "bonding": "shortest distance across 2.64 Å (Pd–Te, the film's atom first); contacts within 1.17 times their covalent radii and 0.7 Å of both atoms' shortest: Pd–Te 7.3 per nm² at 2.64–2.76 Å", "structure": {"cell_A": [[6.861, 0.0, 0.0], [0.0, 8.016, 0.0], [0.0, 0.0, 50.4]], "symbols": "Te Te Ga Ga Te Te Te Te Te Ga Ga Te Te Te Te Te Ga Ga Te Te Te Te Te Ga Ga Te Te Te Te Te Ga Ga Te Te Te Te Te Ga Ga Te Te Te Pd Pd Si Si Si Si Pd Pd Pd Pd Si Si Si Si Pd Pd Pd Pd Si Si Si Si Pd Pd Pd Pd Si Si Si Si Pd Pd Pd Pd Si Si Si Si Pd Pd Pd Pd Si Si Si Si Pd Pd", "substrate_atoms": 42, "positions_from_the_learned_potential_A": [[3.43, 1.29, 7.29], [6.86, 6.47, 7.2], [1.67, 7.83, 8.61], [5.19, 7.83, 8.61], [3.43, 3.82, 8.89], [6.86, 1.38, 10.0], [3.43, 6.61, 10.21], [6.86, 5.33, 11.16], [3.43, 2.45, 11.3], [5.15, 4.01, 12.65], [1.72, 4.01, 12.65], [0.0, 0.0, 12.65], [3.43, 5.49, 14.01], [0.0, 2.64, 14.13], [3.43, 1.36, 15.17], [0.0, 6.53, 15.29], [1.72, 0.0, 16.66], [5.15, 0.0, 16.66], [3.43, 4.01, 16.66], [0.0, 1.48, 18.02], [3.43, 6.65, 18.14], [0.0, 5.37, 19.18], [3.43, 2.52, 19.3], [5.15, 4.01, 20.66], [1.72, 4.01, 20.66], [0.0, 0.0, 20.66], [3.43, 5.49, 22.03], [0.0, 2.64, 22.15], [3.43, 1.36, 23.19], [0.0, 6.53, 23.31], [1.72, 0.0, 24.67], [5.15, 0.0, 24.67], [3.43, 4.01, 24.67], [0.0, 1.37, 26.08], [3.43, 6.64, 26.14], [0.01, 5.57, 27.34], [3.44, 2.43, 27.31], [5.09, 4.09, 28.47], [1.77, 4.08, 28.47], [6.86, 0.17, 30.43], [3.43, 5.44, 30.03], [0.0, 2.96, 30.12], [0.0, 3.64, 43.2], [5.15, 7.69, 43.18], [0.0, 6.0, 43.1], [0.0, 1.34, 42.48], [5.15, 3.28, 41.62], [5.15, 6.66, 41.03], [0.01, 5.01, 40.69], [5.15, 1.02, 40.64], [0.0, 7.33, 39.14], [5.15, 3.37, 39.12], [0.0, 1.67, 38.86], [0.0, 5.04, 38.28], [5.15, 6.92, 37.43], [5.14, 2.27, 36.84], [0.01, 0.58, 36.59], [5.14, 4.63, 36.56], [0.0, 2.91, 35.04], [5.17, 6.96, 35.01], [0.01, 5.26, 34.69], [0.0, 0.65, 34.13], [5.12, 2.53, 33.23], [5.2, 5.89, 32.7], [6.85, 4.16, 32.5], [5.17, 0.22, 32.5], [3.43, 3.64, 43.2], [1.71, 7.69, 43.18], [3.43, 6.0, 43.1], [3.43, 1.34, 42.48], [1.72, 3.28, 41.62], [1.72, 6.66, 41.03], [3.44, 5.01, 40.69], [1.72, 1.02, 40.64], [3.43, 7.33, 39.14], [1.72, 3.37, 39.12], [3.44, 1.67, 38.86], [3.43, 5.04, 38.28], [1.72, 6.92, 37.43], [1.73, 2.27, 36.84], [3.44, 0.58, 36.57], [1.72, 4.63, 36.56], [3.43, 2.93, 35.03], [1.7, 6.96, 35.01], [3.44, 5.3, 34.69], [3.43, 0.63, 34.09], [1.75, 2.53, 33.21], [1.67, 5.88, 32.7], [3.44, 4.25, 32.5], [1.7, 0.22, 32.5]], "relaxed_positions_A": [[3.43, 1.29, 7.29], [6.86, 6.47, 7.2], [1.67, 7.83, 8.61], [5.19, 7.83, 8.61], [3.43, 3.82, 8.89], [6.86, 1.38, 10.0], [3.43, 6.61, 10.21], [6.86, 5.33, 11.16], [3.43, 2.45, 11.3], [5.15, 4.01, 12.65], [1.72, 4.01, 12.65], [0.0, 0.0, 12.65], [3.43, 5.49, 14.01], [0.0, 2.64, 14.13], [3.43, 1.36, 15.17], [0.0, 6.53, 15.29], [1.72, 0.0, 16.66], [5.15, 0.0, 16.66], [3.43, 4.01, 16.66], [0.0, 1.48, 18.02], [3.43, 6.65, 18.14], [0.0, 5.37, 19.18], [3.43, 2.52, 19.3], [5.15, 4.01, 20.66], [1.72, 4.01, 20.66], [0.0, 0.0, 20.66], [3.43, 5.49, 22.03], [0.0, 2.64, 22.15], [3.43, 1.36, 23.19], [0.0, 6.53, 23.31], [1.72, 0.0, 24.67], [5.15, 0.0, 24.67], [3.43, 4.01, 24.67], [0.0, 1.41, 26.06], [3.43, 6.63, 26.15], [0.0, 5.56, 27.28], [3.43, 2.42, 27.32], [5.09, 4.1, 28.44], [1.77, 4.1, 28.44], [6.86, 0.22, 30.42], [3.43, 5.47, 30.01], [-0.0, 3.04, 30.14], [0.0, 3.63, 43.2], [5.14, 7.69, 43.18], [0.0, 5.99, 43.1], [0.0, 1.34, 42.48], [5.15, 3.28, 41.63], [5.15, 6.65, 41.04], [0.01, 5.0, 40.7], [5.15, 1.01, 40.65], [0.0, 7.32, 39.14], [5.15, 3.36, 39.13], [0.0, 1.67, 38.87], [0.0, 5.04, 38.28], [5.15, 6.91, 37.44], [5.15, 2.27, 36.82], [0.0, 0.57, 36.6], [5.14, 4.62, 36.55], [0.01, 2.91, 35.02], [5.16, 6.96, 35.0], [0.0, 5.26, 34.74], [0.01, 0.65, 34.16], [5.1, 2.52, 33.2], [5.18, 5.88, 32.69], [6.85, 4.2, 32.52], [5.21, 0.22, 32.5], [3.43, 3.63, 43.2], [1.71, 7.69, 43.18], [3.43, 5.99, 43.1], [3.43, 1.34, 42.48], [1.72, 3.28, 41.63], [1.72, 6.65, 41.04], [3.44, 5.0, 40.7], [1.72, 1.01, 40.65], [3.43, 7.32, 39.14], [1.72, 3.36, 39.13], [3.43, 1.67, 38.87], [3.43, 5.04, 38.28], [1.72, 6.91, 37.44], [1.72, 2.27, 36.82], [3.43, 0.56, 36.58], [1.72, 4.62, 36.55], [3.43, 2.92, 35.02], [1.71, 6.96, 35.0], [3.43, 5.28, 34.73], [3.43, 0.6, 34.11], [1.77, 2.53, 33.18], [1.69, 5.86, 32.68], [3.45, 4.24, 32.48], [1.66, 0.21, 32.5]], "largest_force_eV_per_A": 0.041}, "notes_on_the_results": {"warnings": ["The joined cell has rearranged, moving an atom of Te in Ga₂Te₅ by 1.8 Å, and another search could end elsewhere.", "The crystals have begun to react or mix, and the values include that. These atoms have lost at least half of their shortest bonds to their own crystal, and are bonded to the other: 1 Te of Ga₂Te₅ (from Te to Pd)."]}, "run_times": ["structure search with the learned potential PET-MAD and D3 (90 atoms): 118 s on 16 vCPUs (Intel Xeon).", "r²SCAN+rVV10 potentials and edges of a bulk crystal in our DFT code (7 atoms): 7 s on 16 vCPUs (Intel Xeon).", "HSE06 band edges of a bulk crystal in our DFT code (7 atoms): 8 s on 16 vCPUs (AMD EPYC).", "r²SCAN+rVV10 relaxation of a slab in our DFT code, 3 runs (42 to 90 atoms): 54 to 350 s each on 16 vCPUs (AMD EPYC).", "r²SCAN+rVV10 single point of a slab in our DFT code, 3 runs (42 to 90 atoms): 46 to 1,010 s each on 16 vCPUs (AMD EPYC, Intel Xeon)."]}